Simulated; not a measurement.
{"property": "nucleation of a metal on a surface: a small cluster, flat against heaped", "metal": "Fe", "atoms": 4, "substrate": "Si(111), with one CH₃ on each top Si atom", "series": ["Fe clusters on Si(111), with one CH₃ on each top Si atom, by the number of atoms", "Clusters of 4 atoms on Si(111), with one CH₃ on each top Si atom, by the metal", "Clusters of 4 Fe atoms, by the substrate"], "slab": "The slab was cut from the bulk crystal, with 3 bilayers and an H-capped back. The lowest bilayer and its H are held. Its cell has 99 atoms. A cluster on top may be only metastable, and bindings can't be compared between metals here.", "method": "Plane-wave PAW DFT, with a dipole correction, a 2×2 k-mesh and 0.03 eV of Gaussian smearing, from which the energies are extrapolated to none. r²SCAN+rVV10 (cutoff 510 eV) chose the structures. PBEsol (510 eV) and rev-vdW-DF2 (510 eV) relaxed those again wherever they give a value, with no wider search. All are on r²SCAN+rVV10's lattice. HSE06+D3(BJ) (510 eV) gives single points on r²SCAN+rVV10's structures. In the DFT code each final energy had a search for lower electronic states with collinear spins, which doesn't try every magnetic order. There is no spin–orbit, zero-point or thermal term, and no vibrations were calculated. The free atom is in each method's lowest state, which needn't be the real atom's.", "search": "The learned potentials PET-MAD-S v1.6.0 and PET-OMat-S v1.0.0 (with D3) and a third one relaxed 538 random, grown and altered starts, some of them as deep as the lone adatom, and any that split or came within 4.3 Å of its periodic image was dropped. r²SCAN+rVV10 at 450 eV on a 1×1 k-mesh shifted off Γ began to relax 32 of their low structures, and went on with 19, of which 8 had the full settings. A potential also chose some of the relaxations' steps, but every structure here ends on DFT's own forces (at most 0.06 eV/Å, or 0.08 in the other relaxed methods). The lone adatom was relaxed from a structure that another search had found.", "definitions": "A cluster is heaped if an atom sits on top of others, or stands over 1.2 Å above one and clearly further from the slab, so an upright one counts. Any other is called flat, and can be tilted, puckered or even three-dimensional. Either may be a saddle. One under which a bond of the slab has parted counts apart, as reacted. Reactions, alloying and defects weren't searched for. But for their difference, the energies are of the lower of flat and heaped, and a positive binding is a gain.", "known_errors": "This method missed our own marks against measurements. In r²SCAN+rVV10, dimers' binding on metals had a median error of 47% (0.09 eV; always guessing the measured median gives 34%), too strong in 6 of 14, with the right sign in 10 of 11 changes over 0.1 eV. Lone atoms' binding, nearly all on metals, had a median error of 26% (0.53 eV; always guessing the measured median gives 15%), too strong in 21 of 26, with the right sign in 48 of 62 changes over 0.1 eV. Whether the flat cluster of six is the lower gave the observed wetting in 50 of 59 pairs, and wrongly said 'wets' in 9 and 'does not wet' in 0, while guessing that metals alone are wetted gets 50. No nitride, silica or passivated face was among these. A search of twice the effort from another seed, on 25 random pairs of this sort, ended over 0.1 eV lower for 8 of 129 structures and as much higher for 1 (by at most 1.2 eV, or 11% of that one's binding against free atoms). It found 6 forms that the first hadn't, and missed 3. With a denser mesh (and a metal one layer thicker) or a wider sheet, the binding per atom of 12 clusters of four against free atoms moved by at most 0.09 eV (2%). Heaped less flat moved by at most 0.11 eV (10% of its mean size), but for one case whose new search missed the lowest heap, by 2.0 eV.", "doubts": ["Some of these results are doubtful; see the notes after them."], "note": "Its flat form's atoms differ in height by 1.1 Å, so that form isn't a level layer.", "energies_eV": {"heaped less flat, for the whole cluster (positive if flat is lower)": {"r²SCAN+rVV10": 2.97, "HSE06+D3(BJ)": 3.12}, "binding per atom, against lone adatoms": {"r²SCAN+rVV10": 0.14, "PBEsol": 0.48, "rev-vdW-DF2": 0.45, "HSE06+D3(BJ)": 0.11}, "binding of the last atom, against a lone adatom": {"r²SCAN+rVV10": 0.26, "PBEsol": 1.1, "rev-vdW-DF2": 1.17}, "energy per atom over the bulk metal": {"r²SCAN+rVV10": 1.48, "PBEsol": 0.8, "rev-vdW-DF2": 1.2}, "binding per atom, against free atoms": {"r²SCAN+rVV10": 3.4, "PBEsol": 4.86, "rev-vdW-DF2": 3.84, "HSE06+D3(BJ)": 2.28}, "binding against two clusters, of 2 and 2 atoms": {"r²SCAN+rVV10": 0.35, "PBEsol": 1.63, "rev-vdW-DF2": 1.54, "HSE06+D3(BJ)": 0.24}}, "agreement_on_the_sign": {"heaped less flat, for the whole cluster (positive if flat is lower)": "all 2 methods agree", "binding per atom, against lone adatoms": "all 4 methods agree"}, "changes_of_form": ["In PBEsol the heaped cluster reacted with the surface.", "In rev-vdW-DF2 the heaped cluster reacted with the surface."], "reacted_over_the_lowest_intact_in_r²SCAN+rVV10_eV": 1.94, "structures_in_r²SCAN+rVV10": {"surface_cell_ang": [[11.53, 0.0], [-5.77, 9.99]], "flat": {"shape": "three-dimensional", "raised_atoms": 0, "distances_between_neighbours_ang": [2.56, 2.57, 2.6], "each_atom's_nearest_in_the_slab_ang": ["Si 2.32, Si 2.34, Si 2.43, Si 2.48, Si 2.56, Si 2.66", "Si 2.33, Si 2.34, Si 2.45, Si 2.47, Si 2.60, Si 2.67", "Si 2.32, Si 2.33, Si 2.43, Si 2.47, Si 2.56", "Si 2.33, Si 2.37, Si 2.43, Si 2.47, Si 2.57"], "heights_over_the_clean_slab's_highest_atom_but_H_ang": [-3.34, -4.34, -4.42, -3.42], "largest_move_of_a_slab_atom_but_H_ang": 0.1, "atoms'_Hirshfeld_moments_muB": [1.9, -1.9, -1.9, 1.9], "moment_of_the_cell_muB": 0.0, "highest_filled_and_lowest_empty_level_on_the_mesh_from_the_vacuum_eV": [-3.24, -2.8], "binding_within_the_cluster_lifted_off_and_frozen_eV": 4.35, "binding_of_that_frozen_cluster_to_the_slab_eV": 9.26, "distance_to_its_periodic_image_ang": 7.6, "atoms_from_its_middle_ang": ["Fe 1.56 0.35 0.54", "Fe 1.33 -2.01 -0.46", "Fe -0.49 1.52 -0.54", "Fe -2.40 0.14 0.46"], "nearest_slab_atoms_ang": ["Si -2.46 2.55 -1.20", "Si 3.43 -0.85 1.22", "Si -0.44 -0.88 1.19", "Si 1.48 2.58 -1.18", "Si 1.41 -4.22 -1.19", "Si 1.47 2.59 1.19", "Si -0.53 -0.81 -1.21", "Si -4.40 -0.89 1.21", "Si -2.47 0.30 -1.96", "Si 3.36 -0.83 -1.15", "Si 1.46 -1.97 2.00", "Si -0.45 1.40 1.93", "Si -2.42 2.50 1.17", "Si 1.43 0.32 -1.94", "Si -0.50 3.65 -1.96", "Si 3.38 1.39 2.00", "Si -2.44 -1.95 1.97", "Si -0.51 -3.07 -1.96", "Si 3.34 -3.06 -1.95", "Si 1.44 -4.18 1.18", "Si -4.37 -0.85 -1.15", "Si -4.32 1.36 1.97"]}, "heaped": {"shape": "three-dimensional", "raised_atoms": 1, "distances_between_neighbours_ang": [2.22, 2.28, 2.64, 2.65], "each_atom's_nearest_in_the_slab_ang": ["Si 2.27, Si 2.30, Si 2.33, Si 2.34, Si 2.35, Si 2.39", "Si 2.29, Si 2.30, Si 2.30, Si 2.32, Si 2.37, Si 2.39", "H 1.77, Si 2.19, C 2.22, Si 2.34, Si 2.35, Si 2.51", "H 2.25, H 2.31, Si 2.59, Si 2.68, C 2.71, C 2.82"], "heights_over_the_clean_slab's_highest_atom_but_H_ang": [-2.1, -2.16, -0.82, 0.16], "largest_move_of_a_slab_atom_but_H_ang": 1.12, "atoms'_Hirshfeld_moments_muB": [1.7, -1.7, 2.0, 3.3], "moment_of_the_cell_muB": 6.0, "highest_filled_and_lowest_empty_level_on_the_mesh_from_the_vacuum_eV": [-3.03, -2.85], "binding_within_the_cluster_lifted_off_and_frozen_eV": 5.49, "binding_of_that_frozen_cluster_to_the_slab_eV": 5.15, "distance_to_its_periodic_image_ang": 7.7, "atoms_from_its_middle_ang": ["Fe -1.52 0.33 -0.87", "Fe 2.28 0.39 -0.93", "Fe 0.43 -0.93 0.41", "Fe -1.20 0.21 1.39"], "nearest_slab_atoms_ang": ["H 1.21 -1.50 1.89", "Si 0.37 -0.58 -1.75", "C 2.13 -1.99 1.37", "H -0.55 2.24 2.10", "Si 2.27 2.62 -1.46", "Si -3.53 -0.68 -1.35", "Si 2.33 -1.88 -0.57", "H -2.72 -1.40 2.03", "Si 0.40 1.51 -0.18", "Si -1.49 2.60 -1.38", "Si -1.62 -1.91 -0.20", "Si 4.34 -0.67 -1.46", "Si 4.35 1.56 -0.64", "Si -3.53 1.57 -0.48", "C 0.39 2.40 1.55", "H -2.92 2.29 1.86", "C -2.45 -2.32 1.50", "H -3.91 0.82 1.89", "H 3.37 1.03 1.60", "H 2.94 -1.47 1.88", "H 2.07 -3.02 1.72", "C -3.79 1.79 1.41", "H 1.20 2.01 2.17", "C 4.33 1.45 1.27", "H -1.75 -2.85 2.14", "H 0.14 -4.04 1.56"]}, "reacted": {"shape": "planar", "distances_between_neighbours_ang": [2.34, 2.64, 2.73], "each_atom's_nearest_in_the_slab_ang": ["Si 2.40, Si 2.46, Si 2.47, Si 2.47, Si 2.50, Si 2.66", "Si 2.29, Si 2.32, Si 2.33, Si 2.35, Si 2.38, Si 2.42", "H 1.97, H 2.03, Si 2.24, C 2.30, C 2.41, Si 2.45, Si 2.46", "C 2.12, Si 2.31, Si 2.36, Si 2.36, Si 2.39, Si 2.40"], "heights_over_the_clean_slab's_highest_atom_but_H_ang": [-4.19, -2.44, -0.7, -1.59], "slab_bonds_parted": {"C–Si": 1}, "largest_move_of_a_slab_atom_but_H_ang": 1.96, "atoms'_Hirshfeld_moments_muB": [2.3, 2.1, 2.6, 1.9], "moment_of_the_cell_muB": 10.0, "highest_filled_and_lowest_empty_level_on_the_mesh_from_the_vacuum_eV": [-3.29, -3.18], "distance_to_its_periodic_image_ang": 7.8, "atoms_from_its_middle_ang": ["Fe -0.93 -0.48 -1.96", "Fe -0.85 1.61 -0.21", "Fe 0.80 0.51 1.53", "Fe 0.98 -1.64 0.64"], "nearest_slab_atoms_ang": ["H 1.27 1.77 2.97", "H 0.57 -0.48 3.28", "C 0.75 -1.45 2.74", "Si 1.06 0.34 -0.69", "Si -1.11 -0.57 0.44", "Si 1.04 -3.95 0.63", "Si 1.07 2.72 0.47", "Si -0.89 3.94 -0.42", "Si 3.05 -0.52 0.74", "Si -2.96 0.57 -0.60", "Si 2.91 -2.71 -0.31", "C 1.12 2.73 2.42", "Si -2.88 2.78 0.36", "Si -2.94 0.55 -2.93", "Si -0.93 -2.79 -0.40", "Si -0.90 -2.82 -2.77", "Si 1.09 0.53 -2.96", "H -0.17 -2.00 2.94", "Si -0.93 1.64 -3.59", "H 1.57 -1.90 3.29", "Si -2.84 -1.70 -3.60", "Si 1.05 -1.72 -3.60", "H 3.07 0.06 3.21", "H 0.19 3.14 2.82", "H -2.20 1.80 2.53", "C 3.72 -0.51 2.54", "H 1.96 3.34 2.76", "C -2.85 2.63 2.26"]}}, "states_in_HSE06+D3(BJ)": {"flat": {"moment_of_the_cell_muB": 0.0, "highest_filled_and_lowest_empty_level_on_the_mesh_from_the_vacuum_eV": [-3.31, -2.57]}, "heaped": {"moment_of_the_cell_muB": 6.0, "highest_filled_and_lowest_empty_level_on_the_mesh_from_the_vacuum_eV": [-3.14, -2.55]}, "clean slab": {"band_edges_from_the_vacuum_on_a_3x3_mesh_through_Gamma_eV": [-4.23, -2.56]}, "D3's_part_of_heaped_less_flat_which_can_jump_with_coordination_eV": 0.5}, "lone_adatom": {"binding_against_the_free_atom_eV": {"r²SCAN+rVV10": 3.26, "PBEsol": 4.38, "rev-vdW-DF2": 3.39, "HSE06+D3(BJ)": 2.17}, "in_r²SCAN+rVV10": {"each_atom's_nearest_in_the_slab_ang": ["Si 2.38, Si 2.38, Si 2.38, Si 2.40, Si 2.71, Si 2.72"], "heights_over_the_clean_slab's_highest_atom_but_H_ang": [-4.28], "largest_move_of_a_slab_atom_but_H_ang": 0.03, "bader_charge_e": 0.22, "atoms'_Hirshfeld_moments_muB": [1.9], "moment_of_the_cell_muB": 2.0, "highest_filled_and_lowest_empty_level_on_the_mesh_from_the_vacuum_eV": [-3.6, -2.9]}}, "free_atom's_unpaired_electrons": {"r²SCAN+rVV10": 4.0, "PBEsol": 4.0, "rev-vdW-DF2": 4.0, "HSE06+D3(BJ)": 4.0}, "bulk_metal_cohesive_energy_eV": {"r²SCAN+rVV10": 4.88, "PBEsol": 5.66, "rev-vdW-DF2": 5.03}, "clean_slab_in_r²SCAN+rVV10": {"band_edges_from_the_vacuum_on_a_3x3_mesh_through_Gamma_eV": [-3.96, -2.72]}, "other_runs": "Those of the lone adatom, the clean slab and the other references are in this pair's record of two atoms, and each smaller cluster's in its own.", "notes_on_the_results": {"doubts": ["The lone adatom lies 4.3 Å below the slab's highest atom but H, and so in the surface or a hollow of it.", "An atom of the flat cluster of 3 lies 4.3 Å below the slab's highest atom but H, and so in the surface or a hollow of it.", "An atom of the heaped cluster of 3 lies 3.3 Å below the slab's highest atom but H, and so in the surface or a hollow of it.", "An atom of the flat cluster lies 4.4 Å below the slab's highest atom but H, and so in the surface or a hollow of it.", "An atom of the heaped cluster lies 2.2 Å below the slab's highest atom but H, and so in the surface or a hollow of it.", "The cluster that the energies use lies wholly beneath the slab's top layer, so they say nothing of how the metal binds to this surface or wets it.", "The flat cluster lies down in the surface or beneath it, and the heaped one higher, so heaped less flat compares two places, and isn't a preference of shape."]}, "run_times": ["relaxations with a learned potential, and not DFT, 5 runs (103 atoms): 1 to 18 s each on one shared H100.", "search for a cluster's structures on the learned potential PET-MAD-S v1.6.0 (103 atoms): 806 s on 8 vCPUs (Intel Xeon).", "search for a cluster's structures on the learned potential PET-OMat-S v1.0.0 (103 atoms): 646 s on 8 vCPUs (AMD EPYC).", "r²SCAN+rVV10 points of a first look at a cluster, in the DFT code, 6 runs (103 atoms): 12 to 29 s each on one H100.", "r²SCAN+rVV10 points of a first look at a cluster (first steps chosen on PET-MAD-S v1.6.0, corrected to them), in the DFT code, 10 runs (103 atoms): 19 to 30 s each on one H100.", "r²SCAN+rVV10 points of a first look at a cluster (first steps chosen on PET-OMat-S v1.0.0, corrected to them), in the DFT code, 16 runs (103 atoms): 17 to 43 s each on one H100.", "r²SCAN+rVV10 points that relax a cluster (first steps chosen on PET-OMat-S v1.0.0, corrected to them), in the DFT code, 9 runs (103 atoms): 25 to 71 s each on one H100.", "r²SCAN+rVV10 points that relax a cluster, in the DFT code, 4 runs (103 atoms): 10 to 68 s each on one H100.", "r²SCAN+rVV10 points that relax a cluster (first steps chosen on PET-MAD-S v1.6.0, corrected to them), in the DFT code, 6 runs (103 atoms): 30 to 81 s each on one H100.", "r²SCAN+rVV10 points that relax a cluster, with the search for lower states (first steps chosen on PET-OMat-S v1.0.0, corrected to them), in the DFT code, 3 runs (103 atoms): 65 to 97 s each on one H100.", "r²SCAN+rVV10 points that relax a cluster, with the search for lower states, in the DFT code, 2 runs (103 atoms): 75 to 78 s each on one H100.", "r²SCAN+rVV10 points that relax a cluster, with the search for lower states (first steps chosen on PET-MAD-S v1.6.0, corrected to them), in the DFT code, 3 runs (103 atoms): 51 to 122 s each on one H100.", "search for a cluster's structures at the lone adatom's depth, on the learned potential PET-MAD-S v1.6.0, 3 runs (103 atoms): 174 to 280 s each on 16 vCPUs (AMD EPYC).", "search for a cluster's structures at the lone adatom's depth, on the learned potential PET-OMat-S v1.0.0, 3 runs (103 atoms): 157 to 192 s each on 16 vCPUs (AMD EPYC, Intel Xeon).", "PBEsol points that relax a cluster, with the search for lower states (first steps chosen on PET-OMat-S v1.0.0, corrected to them), in the DFT code, 2 runs (103 atoms): 39 to 52 s each on one H100.", "rev-vdW-DF2 points that relax a cluster, with the search for lower states (first steps chosen on PET-OMat-S v1.0.0, corrected to them), in the DFT code, 2 runs (103 atoms): 49 to 61 s each on one H100.", "HSE06+D3(BJ) single point of a cluster on its slab, with the search for lower states, in the DFT code, 2 runs (103 atoms): 67 to 116 s each on one H100.", "r²SCAN+rVV10 single points of a cluster lifted off its slab, with the search for lower states, in the DFT code, 2 runs (4 atoms): 23 to 49 s each on one H100."]}